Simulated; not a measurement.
{"formula": "Rb3LuSb2O6", "space_group": "P-3m1", "property": "band gap", "method": {"name": "HSE06, without phonons or spin–orbit coupling, but for the values that name the coupling", "program": "dft", "known_error": "In our tests on 31 oxides and halides of Zn, Cd, Ga, In, Ge, Sn or Sb, HSE06's gap was nearly always narrower than the measured one, by 0.55 eV on average."}, "notes": ["The change that spin–orbit coupling makes to the gap is from HSE06 made self-consistent with it."], "structure": {"cell": {"a": 6.077, "c": 7.424}, "sites": [["Rb", "1a", 0, 0, 0], ["Rb", "2d", "1/3", "2/3", 0.3409], ["Lu", "1b", 0, 0, 0.5], ["Sb", "2d", "1/3", "2/3", 0.8], ["O", "6i", 0.1712, 0.8288, 0.6768]], "relaxed_in": "r²SCAN", "starting_structure": "a guess, made by putting other elements into another crystal's structure, and relaxing or resizing it with learned potentials"}, "values": {"band_gap_eV": 3.73, "gap_type": "indirect", "valence_top_at": "Γ", "conduction_bottom_at": "K", "least_direct_gap_eV": 4.11, "least_direct_gap_at": "Γ", "band_gap_with_spin_orbit_eV": 3.72, "least_direct_gap_with_spin_orbit_eV": 4.05}, "ground_state": {"method": "r²SCAN", "program": "dft", "energy_above_hull_meV_per_atom": 0, "band_gap_eV": 3.03, "band_gap_with_spin_orbit_eV": 3.01, "magnetic_order": "none"}, "run_times": {"this_property": ["HSE06 single point with band energies (12 atoms, 18 k-points, bands at 2 k-points): 30 s on 16 vCPUs (Intel Xeon).", "HSE06 single point (12 atoms, 18 k-points): 17 s on 16 vCPUs (Intel Xeon).", "HSE06+SOC single point (12 atoms, 18 k-points): 49 s on 16 vCPUs (Intel Xeon).", "Together these used 26 vCPU-minutes."]}}